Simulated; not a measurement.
{"series": "Diffusion of N along grain boundaries of Ir (fcc)", "what_changes": "the boundary", "about": "These values are gathered from the members' own records, and the series may have further members that aren't given here. A pair of members is compared in the methods that have both. The methods disagree on it if two put it in opposite orders, each by more than any stated margin, and it's otherwise too close to tell if one is within that margin. Signs are counted likewise. A percentage is null where the mean size is within the margin. Agreement between methods doesn't show that they're right.", "quantities": [{"quantity": "activation energy in the easiest direction, in eV", "methods_and_checks": ["r²SCAN forms and saddles in the DFT code, from a learned potential's search, with the other methods as single points on those structures, scaled to their own lattices. They're at 0 K, with one defect in a small periodic cell. Each activation energy counts from the lowest state in its own cell, so a boundary that binds the mover can have a higher one than the crystal and still carry more. H, B, C, N and O were made to travel only as interstitials. This sort missed its lab check, of activation energies in metals. Differences between guests in one metal were off by 0.41 eV, or 148% of their measured size. Differences between metals' self-diffusion were off by 0.50 eV, or 54% of their measured size. Most guests' measurements are of the triple product, which includes segregation, and were compared with the route's top over the guest in the perfect crystal. The median of three of our higher-energy boundaries stood for a polycrystal. Each was taken in its easiest direction, though a real polycrystal needs the harder ones too."], "members": [{"member": "Σ3 (111)[1-10] symmetric tilt boundary", "r²SCAN": 2.02, "PBEsol": 1.9, "RPBE": 1.8}, {"member": "Σ11 (113)[1-10] symmetric tilt boundary", "r²SCAN": 1.25, "PBEsol": 1.04, "RPBE": 1.05}, {"member": "Σ3 (112)[1-10] symmetric tilt boundary", "r²SCAN": 0.78, "PBEsol": 0.62, "RPBE": 0.66}, {"member": "Σ9 (221)[1-10] symmetric tilt boundary", "r²SCAN": 0.69, "PBEsol": 0.66, "RPBE": 0.61}, {"member": "Σ5 (001) twist boundary", "r²SCAN": 1.78, "PBEsol": 1.76, "RPBE": 1.58}, {"member": "Σ7 (321)[-111] symmetric tilt boundary", "r²SCAN": 1.05, "PBEsol": 0.9, "RPBE": 0.9}, {"member": "Σ9 (114)[1-10] symmetric tilt boundary", "r²SCAN": 0.93, "PBEsol": 0.84, "RPBE": 0.79}, {"member": "Σ5 (210)[001] symmetric tilt boundary", "r²SCAN": 0.68, "PBEsol": 0.6, "RPBE": 0.53}, {"member": "Σ5 (310)[001] symmetric tilt boundary", "r²SCAN": 0.89, "PBEsol": 0.88, "RPBE": 0.82}], "agreement": {"margin": 0.05, "all methods": {"on_each_member's_sign": {"agree": 9, "disagree": 0}, "on_each_pair's_order": {"agree": 31, "disagree": 0, "too_close_to_tell": 5}}, "PBEsol against r²SCAN": {"on_each_member's_sign": {"agree": 9, "disagree": 0}, "on_each_pair's_order": {"agree": 31, "disagree": 0, "too_close_to_tell": 5}, "mean_difference": -0.0967, "mean_absolute_difference_as_percent_of_the_mean_size": 8.6, "mean_absolute_difference_in_changes_between_members_as_percent_of_their_mean_size": 15.4}, "RPBE against r²SCAN": {"on_each_member's_sign": {"agree": 9, "disagree": 0}, "on_each_pair's_order": {"agree": 33, "disagree": 0, "too_close_to_tell": 3}, "mean_difference": -0.148, "mean_absolute_difference_as_percent_of_the_mean_size": 13.2, "mean_absolute_difference_in_changes_between_members_as_percent_of_their_mean_size": 11.6}}}, {"quantity": "segregation energy of the lowest state, in eV (negative where it's bound)", "methods_and_checks": ["r²SCAN forms and saddles in the DFT code, from a learned potential's search, with the other methods as single points on those structures, scaled to their own lattices. They're at 0 K, with one defect in a small periodic cell. Each activation energy counts from the lowest state in its own cell, so a boundary that binds the mover can have a higher one than the crystal and still carry more. H, B, C, N and O were made to travel only as interstitials. This sort missed its lab check, of activation energies in metals. Differences between guests in one metal were off by 0.41 eV, or 148% of their measured size. Differences between metals' self-diffusion were off by 0.50 eV, or 54% of their measured size. Most guests' measurements are of the triple product, which includes segregation, and were compared with the route's top over the guest in the perfect crystal. The median of three of our higher-energy boundaries stood for a polycrystal. Each was taken in its easiest direction, though a real polycrystal needs the harder ones too."], "members": [{"member": "Σ3 (111)[1-10] symmetric tilt boundary", "r²SCAN": -0.08, "PBEsol": -0.09, "RPBE": -0.07}, {"member": "Σ11 (113)[1-10] symmetric tilt boundary", "r²SCAN": -0.5, "PBEsol": -0.61, "RPBE": -0.43}, {"member": "Σ3 (112)[1-10] symmetric tilt boundary", "r²SCAN": -0.64, "PBEsol": -0.83, "RPBE": -0.59}, {"member": "Σ9 (221)[1-10] symmetric tilt boundary", "r²SCAN": -1.14, "PBEsol": -1.39, "RPBE": -1.08}, {"member": "Σ5 (001) twist boundary", "r²SCAN": -1.57, "PBEsol": -1.7, "RPBE": -1.48}, {"member": "Σ7 (321)[-111] symmetric tilt boundary", "r²SCAN": -1.08, "PBEsol": -1.26, "RPBE": -1.0}, {"member": "Σ9 (114)[1-10] symmetric tilt boundary", "r²SCAN": -1.54, "PBEsol": -1.75, "RPBE": -1.44}, {"member": "Σ5 (210)[001] symmetric tilt boundary", "r²SCAN": -1.22, "PBEsol": -1.41, "RPBE": -1.12}, {"member": "Σ5 (310)[001] symmetric tilt boundary", "r²SCAN": -1.52, "PBEsol": -1.68, "RPBE": -1.42}], "agreement": {"margin": 0.05, "all methods": {"on_each_member's_sign": {"agree": 9, "disagree": 0}, "on_each_pair's_order": {"agree": 32, "disagree": 0, "too_close_to_tell": 4}}, "PBEsol against r²SCAN": {"on_each_member's_sign": {"agree": 9, "disagree": 0}, "on_each_pair's_order": {"agree": 32, "disagree": 0, "too_close_to_tell": 4}, "mean_difference": -0.159, "mean_absolute_difference_as_percent_of_the_mean_size": 15.4, "mean_absolute_difference_in_changes_between_members_as_percent_of_their_mean_size": 12.8}, "RPBE against r²SCAN": {"on_each_member's_sign": {"agree": 9, "disagree": 0}, "on_each_pair's_order": {"agree": 32, "disagree": 0, "too_close_to_tell": 4}, "mean_difference": 0.0733, "mean_absolute_difference_as_percent_of_the_mean_size": 7.1, "mean_absolute_difference_in_changes_between_members_as_percent_of_their_mean_size": 5.6}}}, {"quantity": "activation energy in the easiest direction less the perfect crystal's, in eV", "methods_and_checks": ["r²SCAN forms and saddles in the DFT code, from a learned potential's search, with the other methods as single points on those structures, scaled to their own lattices. They're at 0 K, with one defect in a small periodic cell. Each activation energy counts from the lowest state in its own cell, so a boundary that binds the mover can have a higher one than the crystal and still carry more. H, B, C, N and O were made to travel only as interstitials. This sort missed its lab check, of activation energies in metals. Differences between guests in one metal were off by 0.41 eV, or 148% of their measured size. Differences between metals' self-diffusion were off by 0.50 eV, or 54% of their measured size. Most guests' measurements are of the triple product, which includes segregation, and were compared with the route's top over the guest in the perfect crystal. The median of three of our higher-energy boundaries stood for a polycrystal. Each was taken in its easiest direction, though a real polycrystal needs the harder ones too."], "members": [{"member": "Σ3 (111)[1-10] symmetric tilt boundary", "r²SCAN": -0.25, "PBEsol": -0.2, "RPBE": -0.21}, {"member": "Σ11 (113)[1-10] symmetric tilt boundary", "r²SCAN": -1.01, "PBEsol": -1.07, "RPBE": -0.96}, {"member": "Σ3 (112)[1-10] symmetric tilt boundary", "r²SCAN": -1.49, "PBEsol": -1.49, "RPBE": -1.35}, {"member": "Σ9 (221)[1-10] symmetric tilt boundary", "r²SCAN": -1.57, "PBEsol": -1.44, "RPBE": -1.4}, {"member": "Σ5 (001) twist boundary", "r²SCAN": -0.48, "PBEsol": -0.35, "RPBE": -0.43}, {"member": "Σ7 (321)[-111] symmetric tilt boundary", "r²SCAN": -1.21, "PBEsol": -1.21, "RPBE": -1.1}, {"member": "Σ9 (114)[1-10] symmetric tilt boundary", "r²SCAN": -1.33, "PBEsol": -1.26, "RPBE": -1.22}, {"member": "Σ5 (210)[001] symmetric tilt boundary", "r²SCAN": -1.59, "PBEsol": -1.51, "RPBE": -1.47}, {"member": "Σ5 (310)[001] symmetric tilt boundary", "r²SCAN": -1.37, "PBEsol": -1.23, "RPBE": -1.19}], "agreement": {"margin": 0.05, "all methods": {"on_each_member's_sign": {"agree": 9, "disagree": 0}, "on_each_pair's_order": {"agree": 30, "disagree": 0, "too_close_to_tell": 6}}, "PBEsol against r²SCAN": {"on_each_member's_sign": {"agree": 9, "disagree": 0}, "on_each_pair's_order": {"agree": 30, "disagree": 0, "too_close_to_tell": 6}, "mean_difference": 0.06, "mean_absolute_difference_as_percent_of_the_mean_size": 6.4, "mean_absolute_difference_in_changes_between_members_as_percent_of_their_mean_size": 15.2}, "RPBE against r²SCAN": {"on_each_member's_sign": {"agree": 9, "disagree": 0}, "on_each_pair's_order": {"agree": 33, "disagree": 0, "too_close_to_tell": 3}, "mean_difference": 0.108, "mean_absolute_difference_as_percent_of_the_mean_size": 9.4, "mean_absolute_difference_in_changes_between_members_as_percent_of_their_mean_size": 11.4}}}, {"quantity": "activation energy of that mover's dilute flux in the easiest direction less the perfect crystal's, in eV (with the segregation energy counted)", "methods_and_checks": ["r²SCAN forms and saddles in the DFT code, from a learned potential's search, with the other methods as single points on those structures, scaled to their own lattices. They're at 0 K, with one defect in a small periodic cell. Each activation energy counts from the lowest state in its own cell, so a boundary that binds the mover can have a higher one than the crystal and still carry more. H, B, C, N and O were made to travel only as interstitials. This sort missed its lab check, of activation energies in metals. Differences between guests in one metal were off by 0.41 eV, or 148% of their measured size. Differences between metals' self-diffusion were off by 0.50 eV, or 54% of their measured size. Most guests' measurements are of the triple product, which includes segregation, and were compared with the route's top over the guest in the perfect crystal. The median of three of our higher-energy boundaries stood for a polycrystal. Each was taken in its easiest direction, though a real polycrystal needs the harder ones too."], "members": [{"member": "Σ3 (111)[1-10] symmetric tilt boundary", "r²SCAN": -0.33, "PBEsol": -0.29, "RPBE": -0.28}, {"member": "Σ11 (113)[1-10] symmetric tilt boundary", "r²SCAN": -1.51, "PBEsol": -1.68, "RPBE": -1.39}, {"member": "Σ3 (112)[1-10] symmetric tilt boundary", "r²SCAN": -2.13, "PBEsol": -2.32, "RPBE": -1.94}, {"member": "Σ9 (221)[1-10] symmetric tilt boundary", "r²SCAN": -2.71, "PBEsol": -2.83, "RPBE": -2.47}, {"member": "Σ5 (001) twist boundary", "r²SCAN": -2.05, "PBEsol": -2.04, "RPBE": -1.91}, {"member": "Σ7 (321)[-111] symmetric tilt boundary", "r²SCAN": -2.29, "PBEsol": -2.47, "RPBE": -2.1}, {"member": "Σ9 (114)[1-10] symmetric tilt boundary", "r²SCAN": -2.87, "PBEsol": -3.01, "RPBE": -2.66}, {"member": "Σ5 (210)[001] symmetric tilt boundary", "r²SCAN": -2.81, "PBEsol": -2.92, "RPBE": -2.6}, {"member": "Σ5 (310)[001] symmetric tilt boundary", "r²SCAN": -2.89, "PBEsol": -2.91, "RPBE": -2.61}], "agreement": {"margin": 0.05, "all methods": {"on_each_member's_sign": {"agree": 9, "disagree": 0}, "on_each_pair's_order": {"agree": 33, "disagree": 0, "too_close_to_tell": 3}}, "PBEsol against r²SCAN": {"on_each_member's_sign": {"agree": 9, "disagree": 0}, "on_each_pair's_order": {"agree": 34, "disagree": 0, "too_close_to_tell": 2}, "mean_difference": -0.0978, "mean_absolute_difference_as_percent_of_the_mean_size": 5.0, "mean_absolute_difference_in_changes_between_members_as_percent_of_their_mean_size": 11.1}, "RPBE against r²SCAN": {"on_each_member's_sign": {"agree": 9, "disagree": 0}, "on_each_pair's_order": {"agree": 33, "disagree": 0, "too_close_to_tell": 3}, "mean_difference": 0.181, "mean_absolute_difference_as_percent_of_the_mean_size": 8.3, "mean_absolute_difference_in_changes_between_members_as_percent_of_their_mean_size": 8.8}}}]}